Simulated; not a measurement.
{"formula": "Ta6RhPt5", "space_group": "Immm", "property": "Bader charges", "method": {"name": "r²SCAN, with Bader's analysis of the density", "program": "our DFT code", "known_error": "In our tests on over 100 crystals, our DFT code's and VASP's mean charges of an element differed by 0.01 e in the median, and by about 0.3 e at most, in perchlorates, where our DFT code's match a calculation with all the electrons."}, "notes": ["Sites are numbered by element in the order of the structure's list, and are given only where an element's atoms differ by 0.05 e or more.", "A Bader charge is not an oxidation state: in a salt it's usually smaller, and in an alloy it also counts how the atoms share the space.", "Our own script averages the atoms' charges, and gives any maximum of the density on a bond between two like atoms of a non-metal or metalloid to those atoms.", "Electrons between the atoms, as in an electride, count as an atom's unless the density has a maximum there.", "The values leave out spin–orbit coupling."], "structure": {"cell": {"a": 3.97, "b": 8.138, "c": 11.906}, "sites": [["Ta", "4g", 0, 0.2463, 0], ["Ta", "8l", 0, 0.2518, 0.334], ["Rh", "2b", 0, 0.5, 0.5], ["Pt", "2c", 0.5, 0.5, 0], ["Pt", "4i", 0, 0, 0.1672], ["Pt", "4j", 0.5, 0, 0.3342]], "relaxed_in": "r²SCAN", "starting_structure": "a guess, made by putting other elements into another crystal's structure, and relaxing or resizing it with learned potentials"}, "values": {"mean_charges_e": {"Ta": 1.16, "Rh": -0.82, "Pt": -1.22}, "charges_of_unlike_sites_e": {"Pt1": -1.16, "Pt2": -1.29, "Pt3": -1.19}, "mean_basin_volumes_Å3": {"Ta": 13.5, "Rh": 16.7, "Pt": 19.0}}, "ground_state": {"method": "r²SCAN", "program": "our DFT code", "energy_above_hull_meV_per_atom": 0, "magnetic_order": "none"}, "run_times": {"this_property": ["Our DFT code, r²SCAN single point with Bader charges (12 atoms, 432 k-points): 47 s on 4 vCPUs (AMD EPYC)."]}}